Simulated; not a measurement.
{"formula": "Y2Ni3P", "space_group": "Fmmm", "property": "orbital make-up of the electronic states", "method": {"name": "r²SCAN, with Löwdin's projections of the states", "program": "our DFT code", "known_error": "In our tests on 61 crystals, our DFT code and VASP agreed within 0.05 eV on a centre and 1 point on a share nine times in ten, but another choice of orbitals often changes a share by 10 to 60% of itself, and typically moves a centre by 0.1 eV, or by 0.3 for an early metal's d and 0.7 for a metal's p."}, "notes": ["Our DFT code projects the states on free atoms' orbitals, made orthogonal by Löwdin's method, and our own script averages over energy, so counts and shares are approximate.", "A shell's centre is the mean energy of the middle 80% of its filled states, over all its element's atoms, and its marks are the means around their 10% and 90% points. Its count includes its share of the bonds, so a formally empty shell has one too.", "Energies are from the Fermi level, and states are counted down to −12 eV, or −17 for Y 4d and P 3p. A shell may have gaps between its marks, so its centre is a mean and needn't be a level. Weight in a distant band can pull a mark far out, and the centre too.", "Densities of states are of both spins, and are converged to about 5%, except beside narrow peaks and in dips. Those at the Fermi level are averaged over about 0.1 eV, so beside a steep edge they take in its tail.", "The rest of the states lies in shells that aren't named, such as most elements' outer s, or in no orbital, as between the atoms. Most metals' empty p shells aren't projected on, so their neighbours' counts and shares take in part of that weight.", "The d shell of Y is wide enough to take in part of the neighbours' states, so its weight in the filled states and at the Fermi level can be too high."], "structure": {"cell": {"a": 7.585, "b": 7.904, "c": 13.586}, "sites": [["Y", "8f", 0.25, 0.25, 0.25], ["Y", "8g", 0.2396, 0, 0], ["Ni", "8i", 0, 0, 0.1712], ["Ni", "16m", 0, 0.2425, 0.4141], ["P", "8i", 0, 0, 0.3336]], "relaxed_in": "r²SCAN", "starting_structure": "a guess, made by putting other elements into a known structure and scaling its cell"}, "values": {"filled_shells": {"Y 4d": {"electrons_per_atom": 2.1, "centre_eV": -2.6, "lower_mark_eV": -6.2, "upper_mark_eV": -0.6}, "Ni 3d": {"electrons_per_atom": 8.9, "centre_eV": -1.98, "lower_mark_eV": -3.2, "upper_mark_eV": -0.8}, "P 3p": {"electrons_per_atom": 3.9, "centre_eV": -4.19, "lower_mark_eV": -5.7, "upper_mark_eV": -1.0}}, "states_at_the_fermi_level_per_eV_per_atom": 0.46, "mean_states_per_eV_per_atom_in_ranges_from_the_fermi_level": {"−1.5 to 0 eV": 1.23, "−0.3 to 0 eV": 0.52, "0 to 0.3 eV": 0.61, "0 to 1.5 eV": 0.68}, "shares_at_the_fermi_level_percent": {"Ni 3d": 43, "Y 4d": 30, "P 3p": 9, "the rest": 17}, "states_at_the_fermi_level_per_eV_per_atom_of_its_element": {"Y 4d": 0.42, "Ni 3d": 0.4, "P 3p": 0.26}}, "ground_state": {"method": "r²SCAN", "program": "our DFT code", "energy_above_hull_meV_per_atom": 94, "magnetic_order": "none"}, "notes_on_the_results": {"notes": ["Within 1.5 eV of the Fermi level the density of states, per eV and atom and averaged over about 0.1 eV, is highest (2.25) at −1.45 eV. It stays above half of that from −2.88 to −0.78 eV, which reaches beyond those 1.5 eV. Within 1.5 eV of the Fermi level it is lowest (0.43) at the upper end of that range."]}, "run_times": {"this_property": ["Our DFT code, r²SCAN single point with density of states (12 atoms, 7×7×7 k-mesh, 13×13×13 k-mesh for the density of states): 63 s on 16 vCPUs (Intel Xeon)."]}}